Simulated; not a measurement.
{"property": "segregation of a dopant, solute or vacancy to a planar fault", "host": "Au", "host_structure": "fcc", "fault": "top of the slip by 1/6[1 1 -2] on (1 1 1)", "guest": "Al on a site of Au", "series": ["Guests on sites of Au at the top of the slip by 1/6[1 1 -2] on (1 1 1) in fcc Au"], "definition": "A segregation energy is that of the cell with the guest at a site, less that with it at the reference, 10.8 Å from the fault's middle. A negative one means that the fault binds the guest. The crystal has slipped by 0.55 of the vector, where its energy is highest, so a negative one lowers the barrier to slip.", "method": "r²SCAN, with plane waves and PAW, in a fixed periodic cell of 108 sites, in which the faults lie 22 Å apart and the guest 10.1 Å from its images. The learned potential PET-MAD, which knows no charge, relaxed 15 starts, with the guest or its neighbours pushed off each site. r²SCAN relaxed every atom, from each ideal site, keeping each start's symmetry, with each atomic plane's centre held sideways. The plane waves faded out smoothly about a cutoff of 420 eV, with Gaussian smearing of 0.2 eV, and energies are taken to zero width. It was relaxed on 4×4×1 k-points, and its energy is on 6×6×2. The DFT code's search for lower electronic states ran on each final structure, on the coarser mesh, and included magnetic ones. PBEsol and RPBE repeated the main sites as single points on r²SCAN's structures, at 330 and 330 eV. The structures were scaled by 0.990 for PBEsol and 1.018 for RPBE, which brings the pure host to that functional's own volume. There is no spin–orbit coupling, and no vibration or temperature. Neighbours are listed out to 3.56 Å, or to 1.22 times the nearest one's distance if that is more.", "known_errors": "These segregation energies haven't been checked against measurements. Wider or longer cells, or denser k-meshes, moved the energies of ten substitutional solutes in nonmagnetic elemental metals by 0.005 eV (5%) on average, and at most by 0.02. Larger cells weren't tried in compounds. A search with three times the starts and no symmetry changed one of 13 cases drawn at random, none of them an interstitial, by over 0.01 eV. That was Ni in TiN, by 0.06, which can leave its site in several directions. A metal's expansion is an estimate, corrected by the finer mesh's stress and a guessed stiffness, and can differ by 0.05 Å from its relaxed structure's.", "segregation_energy_on_the_site_nearest_the_fault's_middle_eV": {"r2SCAN": -0.021, "PBEsol": -0.027, "RPBE": -0.025}, "agreement": "The methods agree on the sign. They span 0.006, or 25% of their mean size.", "sites": [{"height_ang": -1.23, "segregation_energy_eV": {"r2SCAN": -0.021, "PBEsol": -0.027, "RPBE": -0.025}, "r2SCAN": {"without_the_guest": {"neighbours_ang": "2 Au at 2.857, 6 Au at 2.916, 3 Au at 2.924, 1 Au at 3.462", "bader_charge_e": 0.0}, "neighbours_ang": "2 Au at 2.759, 1 Au at 2.786, 2 Au at 2.831, 4 Au at 2.837, 2 Au at 2.921, 1 Au at 3.557", "move_off_the_site_ang": 0.07, "bader_charge_e": 1.84, "segregation_on_the_coarser_mesh_eV": -0.036}}, {"height_ang": -3.62, "segregation_energy_eV": {"r2SCAN": -0.007, "PBEsol": -0.023, "RPBE": -0.006}, "r2SCAN": {"without_the_guest": {"neighbours_ang": "9 Au at 2.916, 3 Au at 2.924", "bader_charge_e": 0.0}, "neighbours_ang": "5 Au at 2.860, 2 Au at 2.866, 5 Au at 2.873", "move_off_the_site_ang": 0.02, "bader_charge_e": 1.79, "segregation_on_the_coarser_mesh_eV": -0.018}}, {"height_ang": -6.0, "segregation_energy_eV": {"r2SCAN": 0.001}, "r2SCAN": {"without_the_guest": {"neighbours_ang": "12 Au at 2.916", "bader_charge_e": 0.0}, "neighbours_ang": "4 Au at 2.862, 8 Au at 2.867", "move_off_the_site_ang": 0.0, "bader_charge_e": 1.79, "segregation_on_the_coarser_mesh_eV": -0.001}}, {"height_ang": -8.38, "segregation_energy_eV": {"r2SCAN": 0.002}, "r2SCAN": {"without_the_guest": {"neighbours_ang": "12 Au at 2.916", "bader_charge_e": 0.0}, "neighbours_ang": "8 Au at 2.864, 4 Au at 2.867", "move_off_the_site_ang": 0.0, "bader_charge_e": 1.79, "segregation_on_the_coarser_mesh_eV": 0.007}}, {"height_ang": -10.76, "role": "the reference", "stands_at_eV": 0.0, "r2SCAN": {"without_the_guest": {"neighbours_ang": "12 Au at 2.917", "bader_charge_e": 0.0}, "neighbours_ang": "12 Au at 2.865", "move_off_the_site_ang": 0.0, "bader_charge_e": 1.79}}], "change_in_the_fault's_energy_for_each_percent_of_those_sites_mJ_per_m2": {"about": "It's an estimate for dilute guests spread at random, with no segregation. One part sums the energies on the 6 atomic planes of Au nearest the fault, and is uncertain by about 0.7, from the reference alone. The other is from the fault's own stress, as each per cent changes the lattice by −0.053%, taken as alike along all axes.", "r2SCAN": -2.5, "its_parts": {"from_the_sites": -1.2, "from_the_lattice": -1.3}}, "relaxation_volume_at_the_reference_from_the_cell's_pressure_r2SCAN_ang3": -2.8, "clean_fault_r2SCAN": {"energy_mJ_per_m2": 76.1, "expansion_along_the_normal_ang": 0.09, "volume_for_each_site_ang3": 17.62}, "perfect_crystal_r2SCAN": {"space_group": "Fm-3m (225)", "unstrained_cell_to_which_the_indices_refer": {"a_ang": 4.124, "b_ang": 4.124, "c_ang": 4.124, "alpha": 90.0, "beta": 90.0, "gamma": 90.0}, "bulk_modulus_at_fixed_shape_and_sites_GPa": 154}, "structures_r2SCAN": {"about": "The atoms are those nearest the guest, in Å from it, with z along the fault's normal.", "cell_ang": [[8.749, -5.051, 0.0], [0.0, 10.103, 0.0], [0.802, 0.463, 21.524]], "at_a_height_of_-1.23_ang": ["Al 0.000 0.000 0.000", "Au 0.782 -1.173 2.371", "Au -0.624 1.264 2.371", "Au -1.422 -0.821 -2.251", "Au 1.449 -0.823 -2.289", "Au 0.012 1.666 -2.289", "Au -1.399 -2.465 0.094", "Au -2.834 0.021 0.094", "Au 1.415 2.459 0.091", "Au 2.837 -0.004 0.091", "Au 1.461 -2.529 0.022", "Au -1.460 2.529 0.022", "Au -2.140 -1.235 2.559", "Au 2.295 1.325 2.559", "Au 2.942 1.699 -2.314", "Au -0.003 -3.391 -2.342", "Au -2.938 1.693 -2.342", "Au -0.659 -3.754 2.522", "Au -3.581 1.306 2.522", "Au 3.736 -1.218 2.525", "Au 0.813 3.845 2.525", "Au -0.635 -0.367 4.867", "Au 0.003 -1.675 -4.688", "Au -1.449 0.841 -4.688", "Au 1.466 0.846 -4.696", "Au -4.357 -0.837 -2.305", "Au -2.903 -3.355 -2.305", "Au 2.249 -3.718 2.502", "Au -2.095 3.806 2.502", "Au 2.913 -3.376 -2.332"], "at_the_reference": ["Al 0.000 0.000 0.000", "Au 1.432 0.826 2.337", "Au -1.432 -0.826 -2.337", "Au 0.000 -1.654 2.337", "Au 1.432 -0.827 -2.337", "Au -1.432 0.827 2.337", "Au 0.000 1.654 -2.337", "Au 1.433 2.482 0.000", "Au 2.866 0.000 0.000", "Au -1.433 -2.482 0.000", "Au -2.866 0.000 0.000", "Au 1.433 -2.483 0.000", "Au -1.433 2.483 0.000", "Au 2.935 1.694 -2.395", "Au -2.935 -1.694 2.395", "Au 0.000 -3.389 -2.395", "Au 2.935 -1.694 2.395", "Au -2.935 1.694 -2.395", "Au 0.000 3.389 2.395", "Au 2.906 3.363 2.373", "Au -4.366 -0.835 -2.373", "Au 4.366 0.835 2.373", "Au -2.906 -3.363 -2.373", "Au 1.459 -4.199 2.373", "Au 2.907 -3.363 -2.373", "Au -2.907 3.363 2.373", "Au -1.459 4.199 -2.373", "Au 1.455 0.840 -4.752", "Au -1.455 -0.840 4.752", "Au 1.456 -0.840 4.752"]}, "run_times": ["r²SCAN relaxation of the perfect crystal, in the DFT code (1 atoms): 12 s on 8 vCPUs (AMD EPYC).", "r²SCAN single points of the perfect crystal, in the DFT code (9 atoms): 137 s on 8 vCPUs (AMD EPYC).", "r²SCAN relaxations and single points along a slip, in the DFT code, 2 runs (9 atoms): 99 to 1,285 s each on 16 vCPUs (AMD EPYC).", "a search of a guest's sites and forms on the learned potential PET-MAD (108 atoms): 31 s on 16 vCPUs (Intel Xeon).", "r²SCAN runs of the wide cell without a guest, in the DFT code, 2 runs (108 atoms): 101 to 742 s each on 16 vCPUs (AMD EPYC, Intel Xeon 6975P-C).", "r²SCAN relaxation and single point of a guest at one site, in the DFT code, 5 runs (108 atoms): 1,789 to 2,907 s each on 16 vCPUs (AMD EPYC 9755, Intel Xeon 6975P-C).", "PBEsol search for the perfect crystal's volume, in the DFT code (1 atoms): 5 s on 8 vCPUs (AMD EPYC).", "PBEsol single points on r²SCAN's structures, in the DFT code, 3 runs (108 atoms): 513 to 587 s each on 16 vCPUs (AMD EPYC 9755, Intel Xeon 6975P-C).", "RPBE search for the perfect crystal's volume, in the DFT code (1 atoms): 5 s on 8 vCPUs (AMD EPYC).", "RPBE single points on r²SCAN's structures, in the DFT code, 3 runs (108 atoms): 605 to 1,208 s each on 16 vCPUs (AMD EPYC 9755, Intel Xeon 6975P-C)."]}